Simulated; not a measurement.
{"title": "C dissolved in RhSi, between its sites and at its vacancies", "series": ["C in silicides, at vacancies", "C in silicides, between the sites", "Light impurities in RhSi, at Rh vacancies", "Light impurities in RhSi, at Si vacancies", "Light impurities in RhSi, between the sites"], "method": "Plane-wave PAW DFT in VASP 6.6.1, in a neutral periodic cell of the ideal crystal, of fixed size, with no spin–orbit coupling. The supercells have no spin, though PBEsol tested the guest's main structures for a moment. The learned potentials PET-OMat-S 1.0 and PET-MAD-S 1.6 proposed structures and shaped the optimiser's steps, and give none of the values. r²SCAN relaxed them with quicker settings: a coarse 2×2×2 k-mesh, a smearing of 0.2 eV, a cutoff of 400 eV, and softer PAW datasets, some with fewer semicore shells. Those also gave the guest's force constants, by central differences with the host held still. Its final energies are single points at 500 eV, with the recommended or harder datasets, on a 5×5×5 mesh in the coarse mesh's density (Harris's energy), extrapolated from a smearing of 0.1 eV to none. For those each structure was given any symmetry that it had within 0.1 Å, and stretched to those datasets' lattice, which was relaxed at 800 eV. r²SCAN+rVV10, PBEsol and RPBE gave single points at those structures on the coarse mesh, stretched to each one's own lattice (for r²SCAN+rVV10 only to first order, by the pressure), and take r²SCAN's correction for the mesh and its force constants. Each relaxed its own gases and elements.", "search": "Each potential relaxed the guest from starts all over the crystal and within 2.8 Å of each vacancy, and shook the lowest forms. Forms with a neighbour of another element in the vacancy, and the guest at that neighbour's site, were also sought. r²SCAN screened the unlike low ones by single points, and relaxed the likeliest. A lower form can be missed, and the guest meets no other defect or guest. Twenty random cases were searched again, harder and from another seed but with the same potentials. They gave no lower interstitial, and one trap that was 0.04 eV lower. ", "definitions": "A solution energy is that of putting one guest atom in the crystal, in the lowest form found, and is positive where that costs energy. It's static unless it has the zero-point energies, of the guest and the gas alone. At a vacancy the guest may take the empty site or lie beside it, and the removed atom joins its own pure element (face-centred cubic Rh; diamond-cubic Si), so those energies are lower in a crystal that is poor in that element, and the sites are not for one equilibrium. A binding energy is that gained when an interstitial guest meets a vacancy that is already there. A solubility is the guests per host atom in equilibrium with 1 bar of each named gas, for an ideal gas and guests that don't meet. Above about −2 it only says how far the guest's activity must fall for the solution to be dilute, and any compound that the guest forms with the host would cap it. Values at a temperature count the guest's own harmonic vibrations and its equivalent places, but not the host's vibrations, expansion, melting or changes of phase, which can be worth a decade or two. A relaxation volume is the defect's swelling of the crystal at a fixed shape: the rise in the cell's pressure times its volume, over the bulk modulus for an even scaling of the perfect crystal. A free crystal's can differ much where the crystal is anisotropic or its atoms shift under pressure, and a small one even in sign. The strain energy is roughly what the even swelling would release, and hasn't been taken off.", "known_errors": "We found no sound measurement for this sort of guest and host, so these values are unchecked. In tests, a still finer mesh moved solution and binding energies by up to 0.07 eV (6%) in eight cases, harder datasets at 600 eV by up to 0.04 eV (1%) in six, and a self-consistent density moved five solution energies by up to 0.03 eV (1%). Seventeen metals' vacancies were within 3% of a second program's. The fine mesh's own correction can be 0.6 eV (20 to 60%), so the other methods, which borrow it, aren't wholly independent. The cell's size wasn't tested. Relaxation volumes come from the coarse mesh, and were up to 12% off for five interstitials, and probably about 20% for copper's vacancy, though one doubtful test gave 50%.", "host": {"name": "RhSi", "structure": "MnP type", "space_group": "Pnma (62)", "r²SCAN lattice constants, Å": [5.548, 3.093, 6.38], "r²SCAN bulk modulus, under a uniform stretch with no relaxation, GPa": 228, "supercell": "96 sites, about 11 Å or more from their images", "formation energy, eV per atom": {"r²SCAN": -0.84, "r²SCAN+rVV10": -0.85, "PBEsol": -0.89, "RPBE": -0.8}, "r²SCAN mean Bader charges, e": {"Rh": -0.83, "Si": 0.83}}, "forms": {"as an interstitial": {"solution energy, eV": {"from diamond": {"static": {"r²SCAN": 3.22, "r²SCAN+rVV10": 3.28, "PBEsol": 3.33, "RPBE": 3.09}}, "from CH₄, leaving H₂": {"static": {"r²SCAN": 4.57, "r²SCAN+rVV10": 4.5, "PBEsol": 4.62, "RPBE": 4.54}, "with zero-point energies": {"r²SCAN": 4.02, "r²SCAN+rVV10": 3.94, "PBEsol": 4.09, "RPBE": 4.0}}}, "agreement": "r²SCAN, r²SCAN+rVV10, PBEsol and RPBE put the static solution energy from diamond from 3.09 to 3.33 eV, a spread of 7% of r²SCAN's value.", "log₁₀ of the solubility in this form": {"under CH₄ and H₂": {"100 °C": {"r²SCAN": -51.4, "r²SCAN+rVV10": -50.4, "PBEsol": -52.4, "RPBE": -51.2}, "400 °C": {"r²SCAN": -26.2, "r²SCAN+rVV10": -25.7, "PBEsol": -26.7, "RPBE": -26.1}, "800 °C": {"r²SCAN": -14.2, "r²SCAN+rVV10": -13.9, "PBEsol": -14.6, "RPBE": -14.1}}}, "r²SCAN's lowest form": {"form": "The guest lies 1.06 Å from the nearest site, which is one of Si. Site with no atom of its own within 0.7 Å: Si (1.1 Å from the guest). An atom of Si (1.8 Å from the guest) lies off the sites, or shares one.", "guest's nearest atoms' distances, Å": {"Si": [1.76, 1.95, 1.95], "Rh": [2.21, 2.21]}, "guest's Bader charge, e": -2.01, "guest's Bader volume, Å³": 11.3, "quanta of the guest's vibrations, meV": [51, 72, 105], "relaxation volume, Å³": 9.3, "strain energy of the fixed cell, eV": 0.05, "atoms around the guest (x y z from it, Å)": "Si 1.74 0.00 0.28; Si -1.05 1.49 -0.71; Si -1.05 -1.49 -0.71; Rh 0.01 -1.57 1.55; Rh 0.01 1.57 1.55; Rh 0.06 0.00 -2.31; Si -1.75 0.00 2.51; Rh -2.77 0.00 -1.69; Rh -2.76 1.56 0.96; Rh -2.76 -1.56 0.96; Si 1.05 -3.15 0.01; Si 1.05 3.15 0.01; Rh 2.90 0.00 -1.71"}, "other low forms": [{"static energy over that form, eV": {"r²SCAN": 0.04, "r²SCAN+rVV10": 0.05, "PBEsol": 0.11, "RPBE": 0.02}, "in r²SCAN": {"form": "The guest lies 1.43 Å from the nearest site, which is one of Rh.", "guest's nearest atoms' distances, Å": {"Si": [1.85, 1.85, 1.95], "Rh": [1.91, 2.21]}, "guest's Bader charge, e": -2.01, "guest's Bader volume, Å³": 11.6, "quanta of the guest's vibrations, meV": [61, 87, 96], "relaxation volume, Å³": 9.6, "strain energy of the fixed cell, eV": 0.05, "atoms around the guest (x y z from it, Å)": "Si -0.45 1.75 -0.37; Si -0.45 -1.75 -0.37; Rh 0.66 0.00 1.79; Si 1.60 0.00 -1.12; Rh -2.10 0.00 0.70; Rh 0.57 1.62 -2.61; Rh 0.57 -1.62 -2.61; Rh -2.23 1.57 -1.93; Rh -2.23 -1.57 -1.93; Rh 3.32 0.00 0.68; Si -1.19 0.00 3.19; Rh 0.59 3.10 1.30; Rh 0.59 -3.10 1.30"}}, {"static energy over that form, eV": {"r²SCAN": 0.14, "r²SCAN+rVV10": 0.13, "PBEsol": 0.1, "RPBE": 0.12}, "in r²SCAN": {"form": "The guest lies 1.5 Å from the nearest site, which is one of Si.", "guest's nearest atoms' distances, Å": {"Si": [1.83], "Rh": [1.94, 1.94, 2.04]}, "guest's Bader charge, e": -1.12, "guest's Bader volume, Å³": 9.6, "quanta of the guest's vibrations, meV": [60, 66, 96], "relaxation volume, Å³": 9.6, "strain energy of the fixed cell, eV": 0.05, "atoms around the guest (x y z from it, Å)": "Si 1.81 0.00 0.28; Rh -0.30 1.82 -0.59; Rh -0.30 -1.82 -0.59; Rh -0.33 0.00 2.01; Si -1.32 0.00 -2.01; Si -2.12 1.61 1.11; Si -2.12 -1.61 1.11; Rh 2.49 1.70 -1.18; Rh 2.49 -1.70 -1.18; Si 0.72 1.59 -2.84; Si 0.72 -1.59 -2.84"}}]}, "at the Rh vacancy": {"lone vacancy's formation energy, eV": {"r²SCAN": 2.95, "r²SCAN+rVV10": 3.01, "PBEsol": 2.87, "RPBE": 2.73}, "solution energy, with the making of the vacancy, eV": {"from diamond": {"static": {"r²SCAN": 4.43, "r²SCAN+rVV10": 4.49, "PBEsol": 4.43, "RPBE": 4.15}}, "from CH₄, leaving H₂": {"static": {"r²SCAN": 5.78, "r²SCAN+rVV10": 5.71, "PBEsol": 5.72, "RPBE": 5.6}, "with zero-point energies": {"r²SCAN": 5.23, "r²SCAN+rVV10": 5.16, "PBEsol": 5.19, "RPBE": 5.07}}}, "binding energy, eV": {"static": {"r²SCAN": 1.75, "r²SCAN+rVV10": 1.8, "PBEsol": 1.77, "RPBE": 1.67}, "with zero-point energies": {"r²SCAN": 1.75, "r²SCAN+rVV10": 1.8, "PBEsol": 1.77, "RPBE": 1.67}}, "agreement": "r²SCAN, r²SCAN+rVV10, PBEsol and RPBE put the static binding energy from 1.67 to 1.80 eV, a spread of 7% of r²SCAN's value.", "log₁₀ of the vacancies per host atom that would trap half of the guests": {"100 °C": {"r²SCAN": -24.1, "r²SCAN+rVV10": -24.8, "PBEsol": -24.4, "RPBE": -22.9}, "400 °C": {"r²SCAN": -13.5, "r²SCAN+rVV10": -13.9, "PBEsol": -13.7, "RPBE": -12.8}, "800 °C": {"r²SCAN": -8.5, "r²SCAN+rVV10": -8.8, "PBEsol": -8.6, "RPBE": -8.1}}, "in r²SCAN": {"form": "The guest lies 0.99 Å from the nearest site, which is one of Rh. Sites with no atom of their own within 0.7 Å: Rh (1.0 Å from the guest), Si (3.2 Å from the guest). An atom of Si (1.9 Å from the guest) lies off the sites, or shares one.", "guest's nearest atoms' distances, Å": {"Si": [1.87, 1.87, 1.88, 2.05], "Rh": [2.25]}, "guest's Bader charge, e": -2.52, "guest's Bader volume, Å³": 13.6, "quanta of the guest's vibrations, meV": [57, 81, 99], "relaxation volume, Å³": -1.1, "strain energy of the fixed cell, eV": 0.0, "atoms around the guest (x y z from it, Å)": "Si 1.19 0.76 -1.23; Si -0.54 1.62 0.77; Si -0.49 -1.70 0.65; Si 1.44 -0.07 1.46; Rh -2.23 -0.06 -0.29; Si -1.32 -0.08 -2.55; Rh 3.24 -0.01 -0.26; Rh 0.51 3.11 -0.83; Si 2.23 -1.64 -1.76; Rh 0.47 1.51 3.00; Rh 0.51 -3.28 -0.85; Rh 0.47 -1.68 2.96"}}, "at the Si vacancy": {"lone vacancy's formation energy, eV": {"r²SCAN": 3.05, "r²SCAN+rVV10": 3.2, "PBEsol": 3.27, "RPBE": 2.77}, "solution energy, with the making of the vacancy, eV": {"from diamond": {"static": {"r²SCAN": 4.21, "r²SCAN+rVV10": 4.25, "PBEsol": 4.29, "RPBE": 4.01}}, "from CH₄, leaving H₂": {"static": {"r²SCAN": 5.56, "r²SCAN+rVV10": 5.47, "PBEsol": 5.58, "RPBE": 5.46}, "with zero-point energies": {"r²SCAN": 4.96, "r²SCAN+rVV10": 4.87, "PBEsol": 4.99, "RPBE": 4.88}}}, "binding energy, eV": {"static": {"r²SCAN": 2.06, "r²SCAN+rVV10": 2.23, "PBEsol": 2.32, "RPBE": 1.85}, "with zero-point energies": {"r²SCAN": 2.11, "r²SCAN+rVV10": 2.28, "PBEsol": 2.37, "RPBE": 1.9}}, "agreement": "r²SCAN, r²SCAN+rVV10, PBEsol and RPBE put the static binding energy from 1.85 to 2.32 eV, a spread of 23% of r²SCAN's value.", "log₁₀ of the vacancies per host atom that would trap half of the guests": {"100 °C": {"r²SCAN": -29.0, "r²SCAN+rVV10": -31.3, "PBEsol": -32.5, "RPBE": -26.1}, "400 °C": {"r²SCAN": -16.3, "r²SCAN+rVV10": -17.6, "PBEsol": -18.3, "RPBE": -14.7}, "800 °C": {"r²SCAN": -10.5, "r²SCAN+rVV10": -11.3, "PBEsol": -11.7, "RPBE": -9.5}}, "in r²SCAN": {"form": "The guest is on a site of Si, 0.43 Å from its centre.", "guest's nearest atoms' distances, Å": {"Rh": [2.13, 2.13, 2.24, 2.26, 2.26]}, "guest's Bader charge, e": -0.57, "guest's Bader volume, Å³": 9.7, "quanta of the guest's vibrations, meV": [36, 40, 51], "relaxation volume, Å³": -4.4, "strain energy of the fixed cell, eV": 0.01, "atoms around the guest (x y z from it, Å)": "Rh 1.40 1.46 0.66; Rh 1.40 -1.46 0.66; Rh 1.35 0.00 -1.80; Rh -1.30 1.43 1.17; Rh -1.30 -1.43 1.17; Si -2.34 -1.49 -1.02; Si -2.34 1.49 -1.02; Rh -1.39 0.00 -2.64; Si -0.34 -3.08 -0.28; Si -0.34 3.08 -0.28; Si 2.47 0.00 2.24; Si 0.40 1.54 2.93; Si 0.40 -1.54 2.93"}}}, "run_times": ["a perfect crystal, relaxed in r²SCAN in VASP, 5 runs (1 to 8 atoms): 68 to 798 s each on 32 vCPUs (AMD EPYC, Intel Xeon).", "a perfect crystal, relaxed in PBEsol in VASP, 4 runs (1 to 8 atoms): 35 to 871 s each on 32 vCPUs (AMD EPYC).", "a perfect crystal, relaxed in RPBE in VASP, 4 runs (1 to 8 atoms): 33 to 581 s each on 32 vCPUs (AMD EPYC, Intel Xeon).", "a perfect crystal, relaxed in r²SCAN+rVV10 in VASP, 4 runs (1 to 8 atoms): 68 to 952 s each on 32 vCPUs (AMD EPYC).", "a reference gas, relaxed in r²SCAN in VASP, with its vibrations, 2 runs (2 to 5 atoms): 197 to 443 s each on 16 vCPUs (AMD EPYC).", "a reference gas, relaxed in PBEsol in VASP, with its vibrations, 2 runs (2 to 5 atoms): 195 to 223 s each on 16 vCPUs (AMD EPYC).", "a reference gas, relaxed in RPBE in VASP, with its vibrations, 2 runs (2 to 5 atoms): 90 to 269 s each on 16 vCPUs (AMD EPYC, Intel Xeon).", "a reference gas, relaxed in r²SCAN+rVV10 in VASP, with its vibrations, 2 runs (2 to 5 atoms): 550 to 2,214 s each on 16 vCPUs (AMD EPYC).", "single points in r²SCAN and r²SCAN+rVV10 in VASP, with Bader charges by critic2, and r²SCAN's levels on the fine mesh, 14 runs (95 to 97 atoms): 2,313 to 7,111 s each on 32 vCPUs (AMD EPYC, Intel Xeon).", "a PBEsol single point in VASP, on the coarse mesh, 14 runs (95 to 97 atoms): 358 to 668 s each on 16 vCPUs (AMD EPYC, Intel Xeon).", "a RPBE single point in VASP, on the coarse mesh, 14 runs (95 to 97 atoms): 440 to 657 s each on 16 vCPUs (AMD EPYC, Intel Xeon).", "a search for forms and paths with the learned potential PET-OMat-S 1.0, which only proposes structures (97 atoms): 708 s on 8 vCPUs (Intel Xeon).", "a search for forms and paths with the learned potential PET-MAD-S 1.6, which only proposes structures (97 atoms): 855 s on 8 vCPUs (Intel Xeon).", "the choice of the next runs, with any further paths from the learned potential PET-OMat-S 1.0, 13 runs: 2 to 72 s each on 4 vCPUs (AMD EPYC, Intel Xeon).", "a r²SCAN single point in VASP, to screen a proposed structure, 55 runs (95 to 97 atoms): 290 to 1,181 s each on 16 vCPUs (AMD EPYC, Intel Xeon).", "a r²SCAN relaxation in VASP, with the guest's force constants, 9 runs (96 to 97 atoms): 990 to 2,434 s each on 32 vCPUs (AMD EPYC, Intel Xeon).", "a r²SCAN search for a saddle in VASP, with the guest's force constants and a descent to its ends, 12 runs (97 atoms): 1,741 to 7,613 s each on 32 vCPUs (AMD EPYC, Intel Xeon).", "PBEsol single points in VASP, with and without spin, 4 runs (96 to 97 atoms): 1,048 to 1,461 s each on 16 vCPUs (AMD EPYC, Intel Xeon).", "a search for single sites' forms with the learned potential PET-MAD-S 1.6, which only proposes structures, 2 runs (95 atoms): 319 to 357 s each on 4 vCPUs (AMD EPYC).", "a search for single sites' forms with the learned potential PET-OMat-S 1.0, which only proposes structures, 2 runs (95 atoms): 219 to 347 s each on 4 vCPUs (AMD EPYC).", "a r²SCAN relaxation in VASP, 2 runs (95 atoms): 449 to 1,461 s each on 32 vCPUs (AMD EPYC, Intel Xeon).", "a search for the guest's forms at a vacancy with the learned potential PET-OMat-S 1.0, which only proposes structures, 4 runs (96 atoms): 120 to 380 s each on 8 vCPUs (AMD EPYC, Intel Xeon).", "a search for the guest's forms at a vacancy with the learned potential PET-MAD-S 1.6, which only proposes structures, 2 runs (96 atoms): 196 to 198 s each on 8 vCPUs (AMD EPYC, Intel Xeon)."]}